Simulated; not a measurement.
{"formula": "SnNb3(PO4)6", "space_group": "R3", "property": "infrared spectrum", "method": {"name": "PBEsol+U (U = 3.5 eV on Nb), from the harmonic vibrations at Γ and the Born charges", "program": "dft", "known_error": "In our tests of r²SCAN on 200 measured infrared and Raman lines of 41 crystals, half of the frequencies were within 1.6% and nine in ten within 7%, soft ones worst, but no intensity was compared with a measurement; none of those tests was on a magnet or was in PBEsol+U."}, "notes": ["By symmetry, the optical modes are 33A + 33E, seen in both Raman and infrared spectra.", "Only a few kinds of bond are examined in naming a mode's motion, so it may also stretch others.", "The lines are at their harmonic, transverse frequencies, and a negative one is imaginary. Stability away from Γ wasn't calculated. Intensities are areas, averaged over directions and for a mole of the formula as it's written. A relative one has the largest as 100. Brackets give the direction of the field that is absorbed. Only the main shares of the kinetic energy are given.", "The values leave out spin–orbit coupling.", "The remaining notes are on the crystal's structure and ground state.", "r²SCAN can choose the wrong magnetic order, or give one to a crystal that really has none."], "caution": "The crystal's structure or ground state is in some doubt; see the notes after the results.", "values": {"infrared_active_lines": 66, "strongest_line_cm-1": null, "as_calculated_for_the_unstable_structure": {"strongest_line_cm-1": 918, "its_intensity_km_per_mol": 12664, "total_intensity_km_per_mol": 49936, "highest_polar_longitudinal_frequency_cm-1": 1224, "lines": [{"frequency_cm-1": -99, "symmetry": "E (⊥ c)", "relative_intensity": 6, "raman_active": true, "kinetic_energy": "O 88%", "motion": "turns PO₄ groups"}, {"frequency_cm-1": 59, "symmetry": "E (⊥ c)", "relative_intensity": 0, "raman_active": true, "kinetic_energy": "O 87%", "motion": "turns PO₄ groups"}, {"frequency_cm-1": 83, "symmetry": "A (∥ c)", "relative_intensity": 0, "raman_active": true, "kinetic_energy": "O 94%", "motion": "turns PO₄ groups"}, {"frequency_cm-1": 113, "symmetry": "E (⊥ c)", "relative_intensity": 0, "raman_active": true, "kinetic_energy": "O 84%", "motion": "turns PO₄ groups"}, {"frequency_cm-1": 114, "symmetry": "A (∥ c)", "relative_intensity": 0, "raman_active": true, "kinetic_energy": "O 51%, Nb 28%, Sn 18%"}, {"frequency_cm-1": 131, "symmetry": "E (⊥ c)", "relative_intensity": 0, "raman_active": true, "kinetic_energy": "O 55%, P 20%", "motion": "shifts PO₄ groups"}, {"frequency_cm-1": 137, "symmetry": "A (∥ c)", "relative_intensity": 0, "raman_active": true, "kinetic_energy": "O 49%, Nb 30%, P 20%"}, {"frequency_cm-1": 140, "symmetry": "E (⊥ c)", "relative_intensity": 0, "raman_active": true, "kinetic_energy": "O 64%, Sn 20%"}, {"frequency_cm-1": 141, "symmetry": "A (∥ c)", "relative_intensity": 0, "raman_active": true, "kinetic_energy": "O 62%, P 16%"}, {"frequency_cm-1": 156, "symmetry": "A (∥ c)", "relative_intensity": 0, "raman_active": true, "kinetic_energy": "O 67%, P 18%"}, {"frequency_cm-1": 160, "symmetry": "E (⊥ c)", "relative_intensity": 0, "raman_active": true, "kinetic_energy": "O 47%, Nb 29%, P 17%"}, {"frequency_cm-1": 162, "symmetry": "A (∥ c)", "relative_intensity": 0, "raman_active": true, "kinetic_energy": "O 69%, P 16%", "motion": "shifts PO₄ groups"}, {"frequency_cm-1": 168, "symmetry": "A (∥ c)", "relative_intensity": 0, "raman_active": true, "kinetic_energy": "O 96%", "motion": "turns PO₄ groups"}, {"frequency_cm-1": 172, "symmetry": "E (⊥ c)", "relative_intensity": 4, "raman_active": true, "kinetic_energy": "O 57%, Nb 29%"}, {"frequency_cm-1": 200, "symmetry": "E (⊥ c)", "relative_intensity": 0, "raman_active": true, "kinetic_energy": "O 77%", "motion": "turns PO₄ groups"}, {"frequency_cm-1": 208, "symmetry": "A (∥ c)", "relative_intensity": 0, "raman_active": true, "kinetic_energy": "O 80%"}, {"frequency_cm-1": 210, "symmetry": "E (⊥ c)", "relative_intensity": 6, "raman_active": true, "kinetic_energy": "O 73%, Nb 17%"}, {"frequency_cm-1": 237, "symmetry": "A (∥ c)", "relative_intensity": 2, "raman_active": true, "kinetic_energy": "O 64%, Nb 16%"}, {"frequency_cm-1": 241, "symmetry": "E (⊥ c)", "relative_intensity": 1, "raman_active": true, "kinetic_energy": "O 82%"}, {"frequency_cm-1": 244, "symmetry": "A (∥ c)", "relative_intensity": 4, "raman_active": true, "kinetic_energy": "O 66%, Nb 30%"}, {"frequency_cm-1": 254, "symmetry": "A (∥ c)", "relative_intensity": 0, "raman_active": true, "kinetic_energy": "O 62%, Nb 30%"}, {"frequency_cm-1": 267, "symmetry": "E (⊥ c)", "relative_intensity": 3, "raman_active": true, "kinetic_energy": "O 76%, Nb 16%"}, {"frequency_cm-1": 286, "symmetry": "E (⊥ c)", "relative_intensity": 0, "raman_active": true, "kinetic_energy": "O 46%, Nb 41%"}, {"frequency_cm-1": 296, "symmetry": "A (∥ c)", "relative_intensity": 2, "raman_active": true, "kinetic_energy": "O 77%, Nb 18%"}, {"frequency_cm-1": 300, "symmetry": "E (⊥ c)", "relative_intensity": 0, "raman_active": true, "kinetic_energy": "O 88%"}, {"frequency_cm-1": 300, "symmetry": "A (∥ c)", "relative_intensity": 3, "raman_active": true, "kinetic_energy": "O 71%, Nb 17%"}, {"frequency_cm-1": 313, "symmetry": "E (⊥ c)", "relative_intensity": 32, "raman_active": true, "kinetic_energy": "O 75%, Nb 20%"}, {"frequency_cm-1": 337, "symmetry": "A (∥ c)", "relative_intensity": 14, "raman_active": true, "kinetic_energy": "O 81%"}, {"frequency_cm-1": 345, "symmetry": "E (⊥ c)", "relative_intensity": 7, "raman_active": true, "kinetic_energy": "O 83%"}, {"frequency_cm-1": 354, "symmetry": "A (∥ c)", "relative_intensity": 0, "raman_active": true, "kinetic_energy": "O 85%", "motion": "shifts PO₄ groups"}, {"frequency_cm-1": 363, "symmetry": "E (⊥ c)", "relative_intensity": 8, "raman_active": true, "kinetic_energy": "O 85%"}, {"frequency_cm-1": 389, "symmetry": "E (⊥ c)", "relative_intensity": 2, "raman_active": true, "kinetic_energy": "O 91%", "motion": "bends PO₄ groups"}, {"frequency_cm-1": 398, "symmetry": "A (∥ c)", "relative_intensity": 0, "raman_active": true, "kinetic_energy": "O 97%", "motion": "bends PO₄ groups"}, {"frequency_cm-1": 399, "symmetry": "E (⊥ c)", "relative_intensity": 0, "raman_active": true, "kinetic_energy": "O 96%", "motion": "bends PO₄ groups"}, {"frequency_cm-1": 417, "symmetry": "A (∥ c)", "relative_intensity": 0, "raman_active": true, "kinetic_energy": "O 94%", "motion": "bends PO₄ groups"}, {"frequency_cm-1": 419, "symmetry": "E (⊥ c)", "relative_intensity": 0, "raman_active": true, "kinetic_energy": "O 94%", "motion": "bends PO₄ groups"}, {"frequency_cm-1": 424, "symmetry": "A (∥ c)", "relative_intensity": 0, "raman_active": true, "kinetic_energy": "O 94%", "motion": "bends PO₄ groups"}, {"frequency_cm-1": 429, "symmetry": "A (∥ c)", "relative_intensity": 0, "raman_active": true, "kinetic_energy": "O 81%, Nb 16%", "motion": "bends PO₄ groups"}, {"frequency_cm-1": 524, "symmetry": "E (⊥ c)", "relative_intensity": 0, "raman_active": true, "kinetic_energy": "O 52%, P 46%", "motion": "bends PO₄ groups"}, {"frequency_cm-1": 533, "symmetry": "E (⊥ c)", "relative_intensity": 0, "raman_active": true, "kinetic_energy": "O 56%, P 43%", "motion": "bends PO₄ groups"}, {"frequency_cm-1": 540, "symmetry": "A (∥ c)", "relative_intensity": 0, "raman_active": true, "kinetic_energy": "O 48%, P 45%", "motion": "bends PO₄ groups"}, {"frequency_cm-1": 545, "symmetry": "A (∥ c)", "relative_intensity": 0, "raman_active": true, "kinetic_energy": "O 52%, P 45%", "motion": "bends PO₄ groups"}, {"frequency_cm-1": 554, "symmetry": "A (∥ c)", "relative_intensity": 0, "raman_active": true, "kinetic_energy": "O 56%, P 42%", "motion": "bends PO₄ groups"}, {"frequency_cm-1": 555, "symmetry": "E (⊥ c)", "relative_intensity": 2, "raman_active": true, "kinetic_energy": "O 54%, P 37%", "motion": "bends PO₄ groups"}, {"frequency_cm-1": 570, "symmetry": "A (∥ c)", "relative_intensity": 0, "raman_active": true, "kinetic_energy": "O 58%, P 33%", "motion": "bends PO₄ groups"}, {"frequency_cm-1": 570, "symmetry": "E (⊥ c)", "relative_intensity": 0, "raman_active": true, "kinetic_energy": "O 55%, P 34%", "motion": "bends PO₄ groups"}, {"frequency_cm-1": 602, "symmetry": "E (⊥ c)", "relative_intensity": 0, "raman_active": true, "kinetic_energy": "O 59%, P 37%", "motion": "bends PO₄ groups"}, {"frequency_cm-1": 604, "symmetry": "A (∥ c)", "relative_intensity": 4, "raman_active": true, "kinetic_energy": "O 55%, P 44%", "motion": "bends PO₄ groups"}, {"frequency_cm-1": 635, "symmetry": "E (⊥ c)", "relative_intensity": 0, "raman_active": true, "kinetic_energy": "O 60%, P 32%", "motion": "bends PO₄ groups"}, {"frequency_cm-1": 643, "symmetry": "A (∥ c)", "relative_intensity": 0, "raman_active": true, "kinetic_energy": "O 61%, P 29%", "motion": "bends PO₄ groups"}, {"frequency_cm-1": 908, "symmetry": "E (⊥ c)", "relative_intensity": 19, "raman_active": true, "kinetic_energy": "O 61%, P 39%", "motion": "stretches P–O antisymmetrically"}, {"frequency_cm-1": 918, "symmetry": "E (⊥ c)", "relative_intensity": 100, "raman_active": true, "kinetic_energy": "O 65%, P 34%", "motion": "stretches P–O antisymmetrically"}, {"frequency_cm-1": 928, "symmetry": "A (∥ c)", "relative_intensity": 0, "raman_active": true, "kinetic_energy": "O 64%, P 36%", "motion": "stretches P–O antisymmetrically"}, {"frequency_cm-1": 934, "symmetry": "E (⊥ c)", "relative_intensity": 8, "raman_active": true, "kinetic_energy": "O 68%, P 32%", "motion": "stretches P–O antisymmetrically"}, {"frequency_cm-1": 985, "symmetry": "E (⊥ c)", "relative_intensity": 9, "raman_active": true, "kinetic_energy": "O 64%, P 35%", "motion": "stretches P–O antisymmetrically"}, {"frequency_cm-1": 986, "symmetry": "A (∥ c)", "relative_intensity": 80, "raman_active": true, "kinetic_energy": "O 64%, P 36%", "motion": "stretches P–O antisymmetrically"}, {"frequency_cm-1": 1040, "symmetry": "E (⊥ c)", "relative_intensity": 5, "raman_active": true, "kinetic_energy": "O 75%, P 24%", "motion": "stretches P–O"}, {"frequency_cm-1": 1050, "symmetry": "E (⊥ c)", "relative_intensity": 9, "raman_active": true, "kinetic_energy": "O 84%, P 15%", "motion": "stretches P–O"}, {"frequency_cm-1": 1055, "symmetry": "A (∥ c)", "relative_intensity": 0, "raman_active": true, "kinetic_energy": "O 93%", "motion": "stretches P–O"}, {"frequency_cm-1": 1056, "symmetry": "E (⊥ c)", "relative_intensity": 10, "raman_active": true, "kinetic_energy": "O 90%", "motion": "stretches P–O"}, {"frequency_cm-1": 1070, "symmetry": "A (∥ c)", "relative_intensity": 1, "raman_active": true, "kinetic_energy": "O 81%, P 19%", "motion": "stretches P–O"}, {"frequency_cm-1": 1075, "symmetry": "E (⊥ c)", "relative_intensity": 42, "raman_active": true, "kinetic_energy": "O 68%, P 32%", "motion": "stretches P–O antisymmetrically"}, {"frequency_cm-1": 1091, "symmetry": "A (∥ c)", "relative_intensity": 1, "raman_active": true, "kinetic_energy": "O 82%, P 18%", "motion": "stretches P–O"}, {"frequency_cm-1": 1183, "symmetry": "A (∥ c)", "relative_intensity": 2, "raman_active": true, "kinetic_energy": "O 73%, P 27%", "motion": "stretches P–O antisymmetrically"}, {"frequency_cm-1": 1199, "symmetry": "A (∥ c)", "relative_intensity": 0, "raman_active": true, "kinetic_energy": "O 68%, P 32%", "motion": "stretches P–O antisymmetrically"}, {"frequency_cm-1": 1219, "symmetry": "A (∥ c)", "relative_intensity": 0, "raman_active": true, "kinetic_energy": "O 65%, P 35%", "motion": "stretches P–O antisymmetrically"}]}}, "structure": {"cell": {"a": 8.706, "c": 22.192}, "sites": [["Sn", "3a", 0, 0, -0.0005], ["Nb", "3a", 0, 0, 0.216], ["Nb", "3a", 0, 0, 0.4991], ["Nb", "3a", 0, 0, 0.7143], ["P", "9b", 0.0049, 0.2839, 0.1056], ["P", "9b", 0.0022, 0.7153, 0.6076], ["O", "9b", 0.0101, 0.8211, 0.5512], ["O", "9b", 0.0092, 0.819, 0.2651], ["O", "9b", 0.0484, 0.2138, 0.7636], ["O", "9b", 0.0589, 0.2152, 0.0513], ["O", "9b", 0.1546, 0.4757, 0.1162], ["O", "9b", 0.158, 0.4789, 0.8291], ["O", "9b", 0.1637, 0.707, 0.3297], ["O", "9b", 0.1773, 0.7184, 0.6123]], "relaxed_in": "r²SCAN", "starting_structure": "a guess, made by putting other elements into another crystal's structure, and relaxing or resizing it with learned potentials"}, "ground_state": {"method": "r²SCAN", "program": "dft", "energy_above_hull_meV_per_atom": 0, "magnetic_order": "ferromagnetic"}, "notes_on_the_results": {"notes": ["In r²SCAN the gap is under 0.3 eV, so the crystal was relaxed again in PBEsol+U, with a U of 3.5 eV on Nb. These results are for that crystal, and the structure that is given is the one from which it began. The new cell is 0.7% larger, and its gap on the k-mesh is 1.29 eV.", "No line or strength counts as a value, since the structure is unstable.", "The Born charges, as means over directions and each element's atoms, are 4.71 for Sn, 6.63 for Nb, 4.62 for P and −2.18 for O. A line's dipole needn't follow from the mean Born charges, since their principal values run from 3.37 to 5.59 for P and from −5.27 to −0.82 for O.", "An imaginary frequency means that in PBEsol+U the crystal would distort along that vibration.", "The remaining notes are on the crystal's structure and ground state.", "Without a U, the gap in r²SCAN of a compound with moments on an open d shell can be several times too narrow."]}, "run_times": {"this_property": ["PBEsol+U single point, 2 runs (34 atoms, 25 k-points, spin-polarised): 39 to 54 s each on 4 vCPUs (Intel Xeon).", "PBEsol+U single point (34 atoms, 98 k-points, spin-polarised): 34 s on 16 vCPUs (Intel Xeon).", "PBEsol+U search for the lowest filling of the orbitals (34 atoms, 9 k-points, spin-polarised, light settings): 4.5 min on 4 vCPUs (Intel Xeon).", "PBEsol+U relaxation (34 atoms, 50 k-points, spin-polarised, 11 steps): 85 s on 16 vCPUs (Intel Xeon).", "PBEsol+U single point with band energies, 3 runs (34 atoms, 98 k-points, spin-polarised): from 56 s (bands at 30 k-points) to 2.3 min (bands at 53 k-points) on 16 vCPUs (Intel Xeon), summing to 5.0 min.", "PBEsol+U DFPT Γ-point phonons, permittivity and Born charges with their ground state (34 atoms, 4×4×4 k-mesh, 4×4×4 k-mesh for the field's response in a reduced basis, spin-polarised): 89 min on 32 vCPUs (Intel Xeon).", "Together these used 50 vCPU-hours."]}}